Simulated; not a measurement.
{"formula": "Li2HfBr6", "space_group": "P-31c", "property": "effective masses", "method": {"name": "r²SCAN+rVV10 without spin–orbit coupling or phonons, as the bare bands' conductivity masses, averaged over each edge's carriers at 300 K", "program": "The DFT code and BoltzTraP2 26.3.1"}, "notes": ["A carrier's mass is the harmonic mean over directions.", "The distance to the next band is the least at one k-point, among the states within 0.1 eV of the edge.", "The remaining notes are on the crystal's structure and ground state.", "The gap of a halide in r²SCAN+rVV10 is typically 25 to 35% too narrow, by our tests.", "With spin–orbit coupling a gap in r²SCAN+rVV10 is usually too narrow, so it needn't be nearer the real one than the gap without."], "caution": "Some of these results are doubtful; see the notes after them.", "structure": {"cell": {"a": 6.638, "c": 12.445}, "sites": [["Li", "2a", 0, 0, 0.25], ["Li", "2c", "1/3", "2/3", 0.25], ["Hf", "2d", "2/3", "1/3", 0.25], ["Br", "12i", 0.012, 0.3448, 0.6288]], "relaxed_in": "r²SCAN+rVV10", "starting_structure": "a guess, made by putting other elements into another crystal's structure, and relaxing or resizing it with learned potentials"}, "values": {"electron_mass_mₑ": 3.3, "electron_masses_by_direction_mₑ": {"in the ab plane": 2.3, "along c": 15}, "electron_density_of_states_mass_mₑ": 7.7, "effective_density_of_conduction_states_at_300_K_per_cm3": 5.3e+20, "conduction_bottom_at": "M", "distance_to_the_next_conduction_band_eV": 0.0, "hole_mass_mₑ": 1.3, "hole_masses_by_direction_mₑ": {"in the ab plane": 3.5, "along c": 0.59}, "hole_density_of_states_mass_mₑ": 2.4, "effective_density_of_valence_states_at_300_K_per_cm3": 9.2e+19, "valence_top_at": "Γ", "distance_to_the_next_valence_band_eV": 0.03}, "ground_state": {"method": "r²SCAN+rVV10", "program": "dft", "energy_above_hull_meV_per_atom": 0, "magnetic_order": "none"}, "notes_on_the_results": {"on_the_method": {"known_error": "We have no test on bands as narrow as its electrons', whose masses depend strongly on the functional, and whose real carriers often hop as small polarons, while in our tests the holes' masses of nine semiconductors were 13% off HSE06's."}}, "run_times": {"this_property": ["r²SCAN+rVV10 single point with band energies, 5 runs (18 atoms, 32 k-points): from 8 s (bands at 24 k-points) to 48 s (bands at 153 k-points) on 16 vCPUs (Intel Xeon), summing to 2.5 min.", "BoltzTraP2, band interpolation and Boltzmann transport (18 atoms, 15 bands, 254 irreducible k-points): 6 s on 4 vCPUs (AMD EPYC).", "Together these used 41 vCPU-minutes."]}}